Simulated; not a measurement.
{"formula": "K2LuIrO6", "space_group": "Fm-3m", "property": "Bader charges", "method": {"name": "r²SCAN, with Bader's analysis of the density", "program": "our DFT code", "known_error": "In our tests on over 100 crystals, our DFT code's and VASP's mean charges of an element differed by 0.01 e in the median, and by about 0.3 e at most, in perchlorates, where our DFT code's match a calculation with all the electrons."}, "notes": ["A Bader charge is not an oxidation state: in a salt it's usually smaller, and in an alloy it also counts how the atoms share the space.", "Our own script averages the atoms' charges, and gives any maximum of the density on a bond between two like atoms of a non-metal or metalloid to those atoms.", "Electrons between the atoms, as in an electride, count as an atom's unless the density has a maximum there.", "The values leave out spin–orbit coupling.", "The remaining notes are on the crystal's structure and ground state.", "Without a U, r²SCAN can turn an insulating oxide or halide with moments into a metal.", "The magnetic orders were compared without spin–orbit coupling, which is strong on Ir, and can change which is lowest.", "r²SCAN can give a metal moments that are too large, or that the real one lacks, and can choose the wrong order."], "values": {"mean_charges_e": {"K": 0.85, "Lu": 2.23, "Ir": 2.48, "O": -1.07}, "mean_basin_volumes_Å3": {"K": 16.6, "Lu": 11.6, "Ir": 9.9, "O": 13.4}}, "structure": {"cell": {"a": 8.145}, "sites": [["K", "8c", 0.25, 0.25, 0.25], ["Lu", "4a", 0, 0, 0], ["Ir", "4b", 0.5, 0.5, 0.5], ["O", "24e", 0.2675, 0, 0]], "relaxed_in": "r²SCAN", "starting_structure": "a guess, made by putting other elements into another crystal's structure, and relaxing or resizing it with learned potentials"}, "ground_state": {"method": "r²SCAN", "program": "our DFT code", "energy_above_hull_meV_per_atom": 7, "magnetic_order": "antiferromagnetic"}, "run_times": {"this_property": ["Our DFT code, r²SCAN single point with Bader charges (20 atoms, 392 k-points, spin-polarised): 32 s on 16 vCPUs (Intel Xeon)."]}}